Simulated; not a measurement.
{"property": "cleavage with guests", "host": "NiAl", "host_structure": "B2", "plane": "(1 1 0)", "guest": "Nb on Al sites", "coverage": "2.16 per nm², which is 1 in 4 of the plane's own cells", "series": ["The cleavage of B2 NiAl on (1 1 0), with guests on Al sites, 1 in 4 cells", "The cleavage of B2 NiAl on (1 1 0), with Nb on Al sites"], "definition": "The guests lie in an ordered sheet at the cut. The work of separation is the energy to part the crystal at a cut, per unit area, and so is the sum of the two new faces' energies. The rigid one moves the two sides apart with no atom relaxed, and the traction is its slope with the opening. The relaxed work's change for each guest is the guest's energy on the new face less that in the crystal, which is the segregation energy in Rice and Wang's theory of embrittlement. A negative one weakens the crystal. The number of guests is fixed, as in a fast fracture, and every cell is neutral. The relaxed work takes them from their lowest form in the crystal to their lowest on a face, and the rigid one parts the crystal as it has relaxed around them. The rigid values are those of one cut. The cut one layer further along, or one that leaves the guests on the other half, can be weaker. Other defects of the same atoms in the crystal, such as an interstitial guest beside a vacancy, weren't searched, and may be lower. The z axis is the plane's normal, so a slab's upper face is (1 1 0).", "method": "r²SCAN in VASP 6.6.1 (a patched build), on 56 sites that are 14.2 Å thick, in a cell of 7.01 × 7.01 Å at 71°, with about 12.5 Å of vacuum once they're apart. The learned potential PET-MAD ranked the plane's cuts, of which r²SCAN's lowest was taken, and searched the clean faces for a reconstruction in this cell. It then relaxed the guest from the faces' outermost Al sites, and from each sort of Al site in the crystal, in 22 relaxations. r²SCAN relaxed the lowest forms, and every value and structure here is DFT's. In the crystal the plane's lattice and the cell's lean were held, and its height relaxed on the coarser mesh, so the traction at no opening isn't quite zero. Moments were tried with the guest in the crystal and on a face. In the guest's relaxations, the host's own atoms were given moments only on a face whose clean form has some. Proposed forms in which a layer peels off were left out, since in a metastable crystal they begin another phase. So were clean faces on which the search's heat or hard shakes had put an atom on another element's site, or sunk one metal below another, which takes diffusion. The slab's middle, with 8 of its atoms, was held as in the crystal. The rest was relaxed on 15 k-points, and the energy is on 36 k-points, with Methfessel–Paxton smearing of 0.2 eV and, where its faces differ, a dipole correction. A relaxation had that only if the slab has a gap and its two vacuum levels differ by over 1 eV. The closed cell has the same points in the plane, and its cut was opened by lengthening its third vector, with fewer points along that as it opens, which can move the curve's tail by up to 3% of the work. All values are from plane waves to 600 eV and the PAW datasets Ni_sv_GW, Al and Nb_sv_GW. Stresses were corrected for the basis's Pulay stress. Moments, parallel on each face, were tried on any d elements among the atoms that lose bonds. A magnetic state is given if it's over 4 meV lower, so where moments are just setting in, a traction can be too high by a few per cent of the peak. PBEsol, RPBE and r²SCAN+rVV10 repeated the key energies, and the traction at r²SCAN's peak, as single points on its structures, strained to their own lattices, but for r²SCAN+rVV10, which is on r²SCAN's. The other functionals had the starting moments of r²SCAN's magnetic states, and tried no others. Bader's charges are from critic2. Neighbours are listed out to 3.02 Å, or to 1.22 times the nearest one's distance if that is more, and gaps are those on the k-mesh. There is no spin–orbit coupling, zero-point motion or temperature.", "known_errors": "Values of this sort haven't been checked against measurements. In a few tests, a finer k-mesh, a thicker slab or single points in a second code, our DFT code, moved a guest's change in the relaxed work by about 0.01 eV, or under 1% of its cell's work. A harder search of 9 random cases moved none by over 0.01 eV. Those forms are included, but a face, or a guest on a site, may have a lower one too. The changes in the rigid work and the traction depend far more on the guest's form, and on how it lies to the cut: with N in AlN, two equally low forms give the first as 0.0 and −1.0 eV. ", "change_in_the_relaxed_work_eV_per_guest": {"r2SCAN": -0.25, "PBEsol": -0.1, "RPBE": -0.1, "r2SCAN+rVV10": -0.2}, "agreement_on_that_change": "The methods agree on the sign. They span 0.15 eV, or 92% of their mean size.", "change_in_the_relaxed_work_percent": {"r2SCAN": -2.4, "PBEsol": -1.0, "RPBE": -1.1, "r2SCAN+rVV10": -1.7}, "change_in_the_rigid_work_eV_per_guest": {"r2SCAN": -0.14, "PBEsol": -0.02, "RPBE": -0.03, "r2SCAN+rVV10": -0.1}, "change_in_the_peak_traction_percent": {"r2SCAN": -2.7, "PBEsol": -1.1, "RPBE": -0.5, "r2SCAN+rVV10": -2.1}, "agreement_on_the_traction's_change": "A method is within 1.5 percentage points of zero, so the sign is unsure. The methods span 2.2 percentage points, or 138% of their mean size.", "relaxed_work_of_separation_J_per_m2": {"with_guests": {"r2SCAN": 3.47, "PBEsol": 3.59, "RPBE": 2.85, "r2SCAN+rVV10": 3.96}, "clean": {"r2SCAN": 3.55, "PBEsol": 3.62, "RPBE": 2.88, "r2SCAN+rVV10": 4.03}}, "peak_traction_GPa": {"with_guests": {"r2SCAN": 27.2, "PBEsol": 26.7, "RPBE": 22.7, "r2SCAN+rVV10": 28.4}, "clean": {"r2SCAN": 28.0, "PBEsol": 27.0, "RPBE": 22.9, "r2SCAN+rVV10": 29.0}}, "cut": {"bonds_broken_in_the_cell": "16 Ni–Al of 2.48 Å, 8 Ni–Ni of 2.86 Å, 8 Al–Al of 2.86 Å", "outermost_atoms": "4 Ni + 4 Al on both faces", "gap_between_its_atomic_planes_ang": 2.02}, "perfect_crystal_r2SCAN": {"space_group": "Pm-3m (221)", "conventional_cell_to_which_the_indices_refer": {"a_ang": 2.86}, "atoms": [{"element": "Ni", "neighbours_ang": "8 Al at 2.477, 6 Ni at 2.860", "bader_charge_e": -1.86}, {"element": "Al", "neighbours_ang": "8 Ni at 2.477, 6 Al at 2.860", "bader_charge_e": 1.86}]}, "guest_in_the_crystal_r2SCAN": {"distance_from_the_cut's_middle_ang": 1.03, "neighbours_ang": "4 Ni at 2.492, 4 Ni at 2.517, 2 Al at 2.884, 4 Al at 2.908", "bader_charge_e": 1.08, "expansion_along_the_normal_on_the_coarser_mesh_ang": 0.07, "that_on_the_finer_mesh_estimated_from_its_remaining_stress_ang": 0.09, "starts_on_the_coarser_mesh": [{"start": "one of the search's", "ended": "as the one given"}], "structure": {"cell_ang": [[5.721, -4.045, 0.0], [5.721, 4.045, 0.0], [0.0, -2.023, 14.226]], "atoms_ang": ["Ni 0.005 2.023 1.038", "Al -1.430 0.026 1.047", "Ni 0.002 4.043 3.074", "Al -1.430 2.021 3.060", "Ni -0.001 6.067 5.081", "Al -1.430 4.042 5.087", "Ni -0.003 8.094 7.104", "Al -1.430 6.071 7.106", "Ni 0.004 10.116 9.127", "Al -1.430 8.092 9.134", "Ni 0.011 12.133 11.146", "Al -1.430 10.087 11.147", "Ni 0.012 14.167 13.209", "Ni 2.849 2.025 1.047", "Al 1.432 0.001 1.031", "Ni 2.857 4.042 3.066", "Al 1.420 2.021 3.071", "Ni 2.863 6.065 5.090", "Al 1.430 4.044 5.089", "Ni 2.862 8.091 7.112", "Al 1.430 6.069 7.104", "Ni 2.858 10.115 9.119", "Al 1.420 8.092 9.123", "Ni 2.856 12.136 11.156", "Al 1.432 10.112 11.163", "Ni 2.848 14.149 13.210", "Al 1.453 12.136 13.210", "Ni 5.732 2.025 1.047", "Al 4.291 -0.025 1.048", "Ni 5.725 4.042 3.066", "Al 4.291 2.021 3.060", "Ni 5.718 6.065 5.090", "Al 4.291 4.046 5.081", "Ni 5.720 8.091 7.112", "Al 4.291 6.068 7.112", "Ni 5.723 10.115 9.119", "Al 4.291 8.092 9.133", "Ni 5.725 12.136 11.156", "Al 4.291 10.138 11.145", "Ni 5.733 14.149 13.210", "Al 4.291 12.136 13.210", "Ni 8.577 2.023 1.038", "Al 7.149 0.001 1.031", "Ni 8.579 4.043 3.074", "Al 7.161 2.021 3.071", "Ni 8.583 6.067 5.081", "Al 7.152 4.044 5.089", "Ni 8.584 8.094 7.104", "Al 7.152 6.069 7.104", "Ni 8.577 10.116 9.127", "Al 7.161 8.092 9.123", "Ni 8.570 12.133 11.146", "Al 7.149 10.112 11.163", "Ni 8.569 14.167 13.209", "Al 7.128 12.136 13.210", "Nb -1.430 12.136 13.210"]}}, "guest_on_a_face_r2SCAN": {"face": "upper", "height_over_the_host's_outermost_atom_ang": 0.07, "neighbours_ang": "4 Ni at 2.506, 2 Ni at 2.561, 2 Al at 2.888, 2 Al at 3.011", "bader_charge_e": 1.0, "work_function_eV": {"upper_face": 4.54, "lower_face": 4.85}, "starts_on_the_coarser_mesh": [{"start": "one of the search's", "ended": "as the one given"}], "structure": {"cell_ang": [[5.721, -4.045, 0.0], [5.721, 4.045, 0.0], [0.0, 0.0, 24.6]], "atoms_ang": ["Ni 0.001 2.021 6.356", "Al -1.431 0.000 6.176", "Ni 0.001 4.045 8.303", "Al -1.431 2.023 8.261", "Ni 0.000 6.074 10.279", "Al -1.431 4.045 10.302", "Ni 0.000 8.091 12.318", "Al -1.431 6.068 12.318", "Ni -0.006 10.102 14.343", "Al -1.431 8.091 14.351", "Ni -0.040 12.136 16.436", "Al -1.431 10.086 16.382", "Ni 0.027 14.154 18.298", "Ni 2.859 2.025 6.356", "Al 1.433 0.000 6.173", "Ni 2.858 4.045 8.296", "Al 1.430 2.023 8.262", "Ni 2.860 6.063 10.279", "Al 1.428 4.045 10.302", "Ni 2.860 8.091 12.318", "Al 1.430 6.068 12.318", "Ni 2.865 10.125 14.343", "Al 1.443 8.091 14.340", "Ni 2.818 12.136 16.345", "Al 1.430 10.113 16.351", "Ni 2.833 14.163 18.298", "Al 1.456 12.136 18.515", "Ni 5.722 2.025 6.356", "Al 4.290 0.000 6.181", "Ni 5.723 4.045 8.296", "Al 4.290 2.022 8.261", "Ni 5.720 6.063 10.279", "Al 4.290 4.045 10.300", "Ni 5.721 8.091 12.318", "Al 4.290 6.068 12.318", "Ni 5.715 10.125 14.343", "Al 4.290 8.091 14.362", "Ni 5.762 12.136 16.345", "Al 4.290 10.141 16.382", "Ni 5.748 14.163 18.298", "Al 4.290 12.136 18.452", "Ni 8.579 2.021 6.356", "Al 7.148 0.000 6.173", "Ni 8.580 4.045 8.303", "Al 7.151 2.023 8.262", "Ni 8.581 6.074 10.279", "Al 7.153 4.045 10.302", "Ni 8.581 8.091 12.318", "Al 7.151 6.068 12.318", "Ni 8.586 10.102 14.343", "Al 7.138 8.091 14.340", "Ni 8.621 12.136 16.436", "Al 7.151 10.113 16.351", "Ni 8.554 14.154 18.298", "Al 7.125 12.136 18.515", "Nb -1.431 12.136 18.587"]}}, "clean_slab_r2SCAN": {"work_function_eV": 4.87, "largest_move_from_the_crystal's_sites_ang": 0.11}, "rigid_opening_with_guests_r2SCAN": {"columns": ["opening_ang", "energy_J_per_m2", "traction_GPa"], "rows": ["0 | 0.0 | -0.52", "0.25 | 0.303 | 21.0", "0.45 | 0.794 | 26.9", "0.54 | 1.04 | 27.2", "0.65 | 1.341 | 26.8", "0.9 | 1.978 | 23.4", "1.4 | 2.879 | 12.9", "2.2 | 3.44 | 3.7", "apart | 3.694 | –"]}, "rigid_opening_clean_r2SCAN": {"columns": ["opening_ang", "energy_J_per_m2", "traction_GPa"], "rows": ["0 | 0.0 | 0.17", "0.25 | 0.322 | 21.9", "0.45 | 0.831 | 27.7", "0.52 | 1.025 | 28.0", "0.65 | 1.386 | 27.3", "0.9 | 2.027 | 23.4", "1.4 | 2.935 | 13.7", "2.2 | 3.5 | 3.41", "apart | 3.744 | –"]}, "run_times": ["r²SCAN relaxation of the crystal, in VASP (2 atoms): 230 s on 16 vCPUs (AMD EPYC).", "a search of cuts and their faces on the learned potential PET-MAD (14 atoms): 77 s on 16 vCPUs (AMD EPYC).", "r²SCAN relaxation of a slab, in VASP (14 atoms): 1,736 s on 16 vCPUs (AMD EPYC).", "r²SCAN trial of moments, in VASP (14 atoms): 523 s on 16 vCPUs (AMD EPYC).", "r²SCAN relaxation of a slab, from a shake, in VASP (14 atoms): 1,610 s on 16 vCPUs (AMD EPYC).", "a search of faces in a wider cell on the learned potential PET-MAD (56 atoms): 253 s on 16 vCPUs (Intel Xeon).", "r²SCAN relaxation of a slab, in VASP, 3 runs (56 atoms): 1,291 to 4,475 s each on 32 vCPUs (AMD EPYC).", "r²SCAN trial of moments, in VASP, 3 runs (56 atoms): 5,382 to 5,781 s each on 32 vCPUs (Intel Xeon).", "r²SCAN relaxation of a slab, from a shake, in VASP (56 atoms): 6,139 s on 32 vCPUs (AMD EPYC).", "a search of a guest's sites on the learned potential PET-MAD (56 atoms): 78 s on 16 vCPUs (Intel Xeon).", "r²SCAN single point of the closed cell, in VASP, 3 runs (56 atoms): 1,421 to 4,981 s each on 32 vCPUs (AMD EPYC).", "r²SCAN single point of a slab, in VASP, 4 runs (56 atoms): 3,327 to 17,176 s each on 32 vCPUs (AMD EPYC).", "r²SCAN single point of a partly opened cut, in VASP, 14 runs (56 atoms): 2,170 to 10,158 s each on 32 vCPUs (AMD EPYC, Intel Xeon).", "PBEsol relaxation of the crystal, in VASP (2 atoms): 21 s on 16 vCPUs (AMD EPYC).", "PBEsol single point of the closed cell, in VASP, 2 runs (56 atoms): 2,368 to 3,093 s each on 32 vCPUs (AMD EPYC, Intel Xeon).", "PBEsol single point of a slab, in VASP, 4 runs (56 atoms): 1,531 to 4,259 s each on 32 vCPUs (AMD EPYC, Intel Xeon).", "PBEsol single point of a partly opened cut, in VASP, 2 runs (56 atoms): 1,914 to 2,238 s each on 32 vCPUs (AMD EPYC, Intel Xeon).", "RPBE relaxation of the crystal, in VASP (2 atoms): 35 s on 16 vCPUs (AMD EPYC).", "RPBE single point of the closed cell, in VASP, 2 runs (56 atoms): 1,835 to 2,705 s each on 32 vCPUs (AMD EPYC).", "RPBE single point of a slab, in VASP, 4 runs (56 atoms): 2,106 to 4,468 s each on 32 vCPUs (AMD EPYC, Intel Xeon).", "RPBE single point of a partly opened cut, in VASP, 2 runs (56 atoms): 2,249 to 2,878 s each on 32 vCPUs (AMD EPYC).", "r²SCAN+rVV10 single point of the closed cell, in VASP, 2 runs (56 atoms): 1,613 to 4,334 s each on 32 vCPUs (AMD EPYC).", "r²SCAN+rVV10 single point of a slab, in VASP, 4 runs (56 atoms): 2,456 to 8,693 s each on 32 vCPUs (AMD EPYC, Intel Xeon).", "r²SCAN+rVV10 single point of a partly opened cut, in VASP, 2 runs (56 atoms): 2,231 to 4,050 s each on 32 vCPUs (AMD EPYC, Intel Xeon).", "r²SCAN relaxation of the crystal with its guest, in VASP (56 atoms): 3,291 s on 32 vCPUs (AMD EPYC)."]}